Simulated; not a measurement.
{"formula": "Ba6Nb2O11", "space_group": "P1", "property": "elastic stiffness", "method": {"name": "r²SCAN, from the stresses under strains of about 1% with the atoms relaxed, at 0 K", "program": "dft", "known_error": "In our tests of r²SCAN on semiconductors and insulators without moments, the bulk modulus was typically 6% from the measured one (167 crystals), and the shear modulus 4%, mostly too high (57)."}, "notes": ["The constants are the independent ones, in Voigt's notation, with x along a and y in the plane of a and b.", "The first three moduli are a polycrystal's, as Hill's means of Reuss's and Voigt's bounds, and they give the sound speeds and the Debye temperature. The hydrostatic bulk modulus is a single crystal's, in the limit of zero pressure. The minimum conductivity is Cahill's estimate of what vibrations alone would carry in the same solid fully disordered, at high temperature, and isn't the crystal's.", "An elastically stable crystal can still have unstable vibrations.", "The remaining notes are on the crystal's structure and ground state.", "In a wide-gap oxide of Ti, V, Nb, Ta, Mo or W, the gap in r²SCAN is typically 0 to 15% below the measured edge of absorption, by our tests."], "structure": {"cell": {"a": 6.188, "b": 6.196, "c": 20.402, "alpha": 91.09, "beta": 97.44, "gamma": 119.54}, "sites": [["Ba", "1a", 0, 0, 0], ["Ba", "1a", 0.0391, 0.4949, 0.6838], ["Ba", "1a", 0.1097, 0.0774, 0.1837], ["Ba", "1a", 0.1797, 0.0384, 0.3732], ["Ba", "1a", 0.2681, 0.6294, 0.8735], ["Ba", "1a", 0.3885, 0.1807, 0.7159], ["Ba", "1a", 0.4752, 0.7615, 0.2161], ["Ba", "1a", 0.5282, 0.7223, 0.4058], ["Ba", "1a", 0.6174, 0.2939, 0.9053], ["Ba", "1a", 0.659, 0.8078, 0.5894], ["Ba", "1a", 0.7249, 0.3666, 0.0888], ["Ba", "1a", 0.9385, 0.4379, 0.5006], ["Nb", "1a", 0.2952, 0.1173, 0.5447], ["Nb", "1a", 0.3641, 0.6821, 0.0447], ["Nb", "1a", 0.7561, 0.3992, 0.2947], ["Nb", "1a", 0.8281, 0.8347, 0.7946], ["O", "1a", 0.0058, 0.5313, 0.3712], ["O", "1a", 0.0275, 0.4567, 0.9885], ["O", "1a", 0.1259, 0.8378, 0.6024], ["O", "1a", 0.1973, 0.9927, 0.8256], ["O", "1a", 0.1991, 0.7991, 0.1048], ["O", "1a", 0.2346, 0.3456, 0.6014], ["O", "1a", 0.3136, 0.4092, 0.1038], ["O", "1a", 0.3648, 0.8955, 0.4895], ["O", "1a", 0.4165, 0.9578, 0.9868], ["O", "1a", 0.4411, 0.4004, 0.2946], ["O", "1a", 0.4591, 0.6219, 0.7634], ["O", "1a", 0.4641, 0.387, 0.4854], ["O", "1a", 0.5226, 0.5571, 0.985], ["O", "1a", 0.5734, 0.0609, 0.3259], ["O", "1a", 0.6245, 0.2343, 0.6042], ["O", "1a", 0.7032, 0.9018, 0.0988], ["O", "1a", 0.7678, 0.9583, 0.8715], ["O", "1a", 0.8066, 0.2653, 0.2181], ["O", "1a", 0.8288, 0.5202, 0.7948], ["O", "1a", 0.8851, 0.738, 0.2636], ["O", "1a", 0.8872, 0.01, 0.7181], ["O", "1a", 0.9589, -0.0014, 0.4858]], "relaxed_in": "r²SCAN", "starting_structure": "a guess, made by putting other elements into another crystal's structure, and relaxing or resizing it with learned potentials"}, "values": {"bulk_modulus_GPa": 86.9, "shear_modulus_GPa": 37.2, "young_modulus_GPa": 97.8, "poisson_ratio": 0.31, "elastically_stable": true, "elastic_constants_GPa": {"C11": 121, "C12": 61.8, "C13": 60.6, "C22": 132, "C23": 64.9, "C33": 165, "C44": 41.0, "C55": 37.0, "C66": 33.5, "C14": 0.0, "C15": -0.9, "C16": 4.3, "C24": -2.4, "C25": -0.2, "C26": 5.5, "C34": 1.2, "C35": 3.3, "C36": 3.0, "C45": 2.0, "C46": -0.6, "C56": -0.2}, "density_g_per_cm3": 5.86, "hydrostatic_bulk_modulus_GPa": 85.8, "bulk_modulus_bounds_GPa": [85.8, 88.0], "shear_modulus_bounds_GPa": [36.8, 37.6], "universal_anisotropy_index": 0.13, "bulk_over_shear_modulus": 2.33, "young_moduli_along_x_y_z_GPa": [84.8, 91.0, 123], "linear_compressibilities_along_x_y_z_per_TPa": [4.92, 4.02, 2.7], "longitudinal_sound_speed_km_per_s": 4.83, "transverse_sound_speed_km_per_s": 2.52, "mean_sound_speed_km_per_s": 2.82, "debye_temperature_K": 322, "minimum_lattice_thermal_conductivity_W_per_m_K": 0.81}, "measured": ["Measured on Ba6Nb2O11 (phase not stated): density 5.98 g/cm³ (given as specific gravity).", "Measured on Ba6Nb2O11 (phase not stated): density 5.98 g/cm³."], "ground_state": {"method": "r²SCAN", "program": "dft", "energy_above_hull_meV_per_atom": 0, "magnetic_order": "none"}, "run_times": {"this_property": ["r²SCAN relaxation in a fixed cell for the elastic constants, 13 runs (38 atoms, 40 k-points): from 85 s (3 steps) to 2.7 min (6 steps) on 16 vCPUs (AMD EPYC), summing to 27 min."]}}